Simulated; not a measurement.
{"material": "Fddd TiSi₂(111) on P4₂/mnm MgF₂(100)", "family": "metals on semiconductors and insulators", "design": {"substrate": "MgF2", "film": "TiSi2", "fit": 1}, "method": "One abrupt interface between two stoichiometric slabs in vacuum, at 0 K, with the film strained to the substrate. Indices are on the axes of each space group's standard setting. Each crystal was relaxed beforehand in r²SCAN+rVV10 in VASP. The learned potential PET-MAD ranked its faces and endings, and with D3 chose the arrangement, and but for magnetic metals and some other magnets set the film's thinning and inner displacements and each slab's far face, which DFT holds as they are. r²SCAN+rVV10 in our DFT code (PAW, 480 eV, dipole correction) relaxed up to 6 Å on each side of the interface, and the same atoms of each slab alone, for up to three pairs of endings. The values are those of the pair with the highest work of separation less the cost of its two cuts, which is the potential's less what the bare slabs gain in DFT. Band edges are those of the unstrained bulk crystals in HSE06, plus any spin–orbit shift from r²SCAN in VASP, lined up by the atoms' potentials in each slab's middle, and followed to the interface along any field there.", "check_against_measurements": {"summary": "The barriers were compared with published measurements on 249 pairs, whatever face was measured and with a pair's two barriers related by its measured gap, and were 0.45 eV off for electrons and 0.53 for holes (root mean square), with the largest misses on wide gaps. Their differences between two substrates under one metal beat predicting none, though for electrons only narrowly without the gaps of over 5 eV, but those between two metals on one substrate didn't: they were 0.44 eV off against 0.38, though 70% of those measured at 0.2 eV or more had the right sign. The works were compared with those of 62 pairs, mostly from liquid drops on ceramics or glass and then raised by 28% (the median by which the solid metals' calculated surface energies exceed their liquids' measured surface tensions), and were 0.76 J/m² too high on average, most of all on nitrides, SiC and diamond, and their differences were worse than predicting none (1.04 against 0.54 J/m²). The dipole is unchecked. Where two metals' barriers were calculated to differ by 0.65 eV or more, the measured difference was typically a third of that, so a ranking of metals is the calculation's, and may not hold in real contacts. The 25 electron barriers that were calculated at 0.6 eV or less, with 1.5 eV or more for holes, were 0.5 eV too low on average. About a fifth of the library was added after this comparison: most of its magnets, ordered alloys and semimetals, every crystal of over 24 atoms, and those with Pr, Nd or a noble gas. Eleven electron barriers with those metals, seven of them Cr's, were then 0.77 eV off, or 0.43 without Cr on BN, which was 2.2 eV too low. Three more were stopped unfinished.", "properties": {"electron barrier": {"bar": "missed, with an error in a change of substrate of 0.63 eV, against a bar of 0.40 and 1.31 for predicting no change", "least_change_taken_as_resolved": "0.65 eV"}, "hole barrier": {"bar": "missed, with an error in a change of substrate of 0.80 eV, against a bar of 0.40 and 1.71 for predicting no change", "least_change_taken_as_resolved": "0.8 eV"}}, "failed": {"a barrier's change between two metals on one substrate": "an error of 0.44 eV, against a bar of 0.40 and 0.38 for predicting no change", "work of separation": "an error in a change of 1.04 J/m², against a bar of 0.45 and 0.54 for predicting no change"}}, "known_limit": "Against measurements of liquid metals on crystals with a gap, this method's works of separation did worse than predicting no change. They are those of ideal, clean faces, and can be many times the measured ones, above all on diamond, SiC and nitrides.", "warnings": ["Nothing tests how far the two crystals would react in time, or whether this interface could be grown. Other faces, endings or oxygen contents can give very different values."], "caution": "Some of these results are doubtful; see the notes after them.", "substrate": {"formula": "MgF2", "space_group": "P4_2/mnm", "lattice_lengths_A": [4.586, 4.586, 3.027], "face": "(100)", "cells_in_the_ending": 1, "outer_planes_before_relaxing": "F, Mg at 0.9 Å, F at 1.8 Å, F at 2.3 Å", "on_the_relaxed_bare_face": "each element's outermost atom lies at a depth of 0.0 Å for F and 1.0 Å for Mg", "hse06_gap_eV": 9.63, "r2scan_rvv10_gap_without_spin_orbit_coupling_eV": 8.14, "spin_orbit_coupling_included": false, "bare_ionisation_energy_eV": 11.62, "bare_electron_affinity_eV": 1.98}, "film": {"formula": "TiSi2", "space_group": "Fddd", "lattice_lengths_A": [4.777, 8.226, 8.508], "face": "(111)", "cells_in_the_ending": 1, "outer_planes_before_relaxing": "Si, Si at 0.9 Å, Ti at 1.3 Å, Ti at 2.2 Å (the cut goes through a plane of Si₂, and leaves it partly filled, with Si)", "on_the_relaxed_bare_face": "each element's outermost atom lies at a depth of 0.0 Å for Si and 0.9 Å for Ti", "note": "The lattice lengths are the unstrained crystal's, and the bare levels the strained film's.", "bare_work_function_eV": 4.64}, "fit": "3 cells of TiSi₂(111) on 5 of MgF₂(100), with [2-1-1] along [012], in 69.4 Å² and 192 atoms; the film is strained by +4.4% and −1.5% in the plane and −0.8% along its normal", "values": {"electron_barrier_eV": 2.73, "hole_barrier_eV": 6.91, "work_of_separation_J_per_m2": 0.26, "shortest_distance_across_A": 2.62, "interface_dipole_eV": -0.07}, "standard_errors": {}, "definitions": {"electron_barrier_eV": "The substrate's conduction edge less the Fermi level.", "hole_barrier_eV": "The Fermi level less the substrate's valence edge.", "work_of_separation_J_per_m2": "The energy to part the interface into two relaxed slabs, with the film still strained.", "shortest_distance_across_A": "The shortest distance between an atom of the substrate and one of the film.", "interface_dipole_eV": "How far joining raises the film's levels against the substrate's, from where a common vacuum level puts them."}, "search": ["the learned potential PET-MAD, with D3's dispersion, relaxed 32 placings, and has a work of separation of 0.45 J/m² for this one", "MgF₂ ends, before relaxing and in one cell of its face, in F, Mg at 0.9 Å, F at 1.8 Å, F at 2.3 Å", "TiSi₂ ends, before relaxing and in one cell of its face, in Si, Si at 0.9 Å, Ti at 1.3 Å, Ti at 2.2 Å (the cut goes through a plane of Si₂, and leaves it partly filled, with Si)"], "other_endings": [], "bonding": "shortest distance across 2.62 Å (Si–F, the film's atom first); contacts within 1.17 times their covalent radii and 0.7 Å of both atoms' shortest: none", "structure": {"cell_A": [[-6.053, 4.586, 0.0], [-3.027, -9.173, 0.0], [0.0, 0.0, 48.0]], "symbols": "F Mg F F Mg F F Mg F F Mg F F Mg F F Mg F F Mg F F Mg F F Mg F F Mg F F Mg F F Mg F F Mg F F Mg F F Mg F F Mg F F Mg F F Mg F F Mg F F Mg F F Mg F F Mg F F Mg F F Mg F F Mg F F Mg F F Mg F F Mg F F Mg F F Mg F F Mg F F Mg F F Mg F F Mg F F Mg F F Mg F F Mg F F Mg F F Mg F F Mg F Si Si Ti Ti Si Si Si Si Ti Ti Si Si Si Si Ti Ti Si Si Si Si Ti Ti Si Si Si Si Ti Ti Si Si Si Si Ti Ti Si Si Si Si Ti Ti Si Si Si Si Ti Ti Si Si Si Si Ti Ti Si Si Si Si Ti Ti Si Si Si Si Ti Ti Si Si Si Si Ti Ti Si Si", "substrate_atoms": 120, "positions_from_the_learned_potential_A": [[-6.05, -2.95, 7.28], [-4.54, -2.35, 8.26], [-6.05, -1.28, 9.11], [-4.54, -3.63, 9.72], [-6.05, -4.58, 10.6], [-4.54, -0.93, 11.49], [-6.05, -3.21, 12.01], [-4.54, -2.29, 12.91], [-6.05, -1.39, 13.82], [-4.54, -3.68, 14.3], [-6.05, -4.59, 15.2], [-4.54, -0.9, 16.11], [-6.05, -3.2, 16.59], [-4.54, -2.29, 17.5], [-6.05, -1.39, 18.4], [-4.54, -3.68, 18.89], [-6.05, -4.59, 19.79], [-4.54, -0.92, 20.71], [-6.04, -3.24, 21.26], [-4.54, -2.27, 22.1], [-6.05, -1.33, 23.01], [-4.52, -3.51, 23.64], [-6.05, -4.6, 24.41], [-4.51, -0.82, 25.39], [-6.05, 1.64, 7.28], [-4.54, 2.24, 8.26], [-6.05, 3.31, 9.11], [-4.54, 0.95, 9.72], [-6.05, 0.0, 10.6], [-7.57, -5.51, 11.49], [-6.05, 1.37, 12.01], [-4.54, 2.29, 12.91], [-6.05, 3.2, 13.82], [-4.54, 0.9, 14.3], [-6.05, 0.0, 15.2], [-7.57, -5.49, 16.11], [-6.05, 1.39, 16.59], [-4.54, 2.29, 17.5], [-6.05, 3.2, 18.4], [-4.54, 0.9, 18.89], [-6.05, 0.0, 19.79], [-7.57, -5.51, 20.7], [-6.05, 1.34, 21.26], [-4.54, 2.3, 22.1], [-6.06, 3.24, 22.96], [-4.56, 1.03, 23.68], [-6.09, -0.01, 24.45], [-7.55, -5.46, 25.28], [-3.03, -2.95, 7.28], [-1.51, -2.35, 8.26], [-3.03, -1.28, 9.11], [-1.51, -3.63, 9.72], [-3.03, -4.58, 10.6], [-1.51, -0.93, 11.49], [-3.03, -3.21, 12.01], [-1.51, -2.29, 12.91], [-3.03, -1.39, 13.82], [-1.51, -3.68, 14.3], [-3.03, -4.59, 15.2], [-1.51, -0.9, 16.11], [-3.03, -3.2, 16.59], [-1.51, -2.29, 17.5], [-3.03, -1.39, 18.4], [-1.51, -3.68, 18.89], [-3.03, -4.59, 19.79], [-1.52, -0.92, 20.7], [-3.03, -3.24, 21.25], [-1.52, -2.29, 22.09], [-3.03, -1.3, 22.98], [-1.53, -3.56, 23.63], [-3.02, -4.65, 24.36], [-1.55, -0.82, 25.28], [-3.03, 1.64, 7.28], [-4.54, -6.94, 8.26], [-6.05, -5.86, 9.11], [-1.51, 0.95, 9.72], [-3.03, 0.0, 10.6], [-4.54, -5.51, 11.49], [-3.03, 1.37, 12.01], [-4.54, -6.88, 12.91], [-6.05, -5.97, 13.82], [-1.51, 0.9, 14.3], [-3.03, 0.0, 15.2], [-4.54, -5.49, 16.11], [-3.03, 1.39, 16.59], [-4.54, -6.88, 17.5], [-6.05, -5.97, 18.4], [-1.51, 0.9, 18.89], [-3.03, 0.0, 19.79], [-4.54, -5.51, 20.69], [-3.03, 1.33, 21.27], [-4.54, -6.87, 22.08], [-6.06, -5.91, 22.95], [-1.47, 1.04, 23.61], [-3.0, 0.04, 24.38], [-4.51, -5.48, 25.16], [-3.03, -7.53, 7.28], [-7.57, -2.35, 8.26], [-3.03, -5.86, 9.11], [-7.57, -3.63, 9.72], [-3.03, -9.17, 10.6], [-7.57, -0.93, 11.49], [-3.03, -7.8, 12.01], [-7.57, -2.29, 12.91], [-3.03, -5.97, 13.82], [-7.57, -3.68, 14.3], [0.0, 0.0, 15.2], [-7.57, -0.9, 16.11], [-3.03, -7.78, 16.59], [-7.57, -2.29, 17.5], [-3.03, -5.97, 18.4], [-7.57, -3.68, 18.89], [0.0, 0.0, 19.79], [-7.56, -0.92, 20.7], [-3.02, -7.83, 21.24], [-7.56, -2.3, 22.09], [-3.01, -5.91, 22.91], [-7.59, -3.56, 23.63], [-6.04, 4.5, 24.4], [-7.6, -0.87, 25.33], [-4.69, 2.16, 40.72], [-1.27, 0.46, 40.11], [-2.73, -4.65, 39.8], [-5.33, -6.47, 38.97], [-2.79, -7.11, 38.38], [-2.38, 0.24, 37.64], [-3.93, -4.87, 37.41], [-3.43, 2.51, 36.42], [-3.98, -7.34, 36.12], [-2.56, -4.58, 35.2], [-5.09, -5.22, 34.89], [-2.65, -7.05, 33.95], [-2.19, 1.61, 33.72], [-3.78, -4.81, 32.77], [-6.31, -5.45, 32.46], [-3.88, -7.27, 31.54], [-3.43, 1.22, 31.26], [-4.92, -5.16, 30.25], [-2.42, -5.64, 30.05], [-5.09, -7.55, 29.31], [-8.59, -3.55, 28.74], [-6.19, -5.4, 27.9], [-3.65, -5.94, 27.78], [-2.31, 1.57, 27.01], [-2.67, -7.01, 40.72], [-5.3, -4.13, 40.11], [-3.74, -0.06, 39.8], [-6.34, -1.88, 38.97], [-3.8, -2.52, 38.38], [-6.41, -4.35, 37.64], [-4.94, -0.28, 37.41], [-7.47, -2.08, 36.42], [-4.99, -2.76, 36.12], [-3.57, 0.01, 35.2], [-6.1, -0.63, 34.89], [-3.66, -2.47, 33.95], [-6.22, -2.97, 33.72], [-4.79, -0.22, 32.77], [-7.32, -0.86, 32.46], [-4.89, -2.68, 31.53], [-7.45, -3.35, 31.28], [-5.93, -0.59, 30.24], [-3.43, -1.07, 30.04], [-6.11, -2.96, 29.29], [-3.53, -3.52, 28.66], [-7.2, -0.83, 27.83], [-4.59, -1.25, 27.39], [-6.13, -3.03, 26.97], [-3.68, -2.43, 40.72], [-6.31, 0.46, 40.11], [-7.77, -4.65, 39.8], [-1.3, -1.88, 38.97], [-4.81, 2.07, 38.38], [-7.42, 0.24, 37.64], [-5.95, 4.3, 37.41], [-2.42, -2.08, 36.42], [-6.0, 1.83, 36.12], [-7.61, -4.58, 35.2], [-1.05, -0.63, 34.89], [-4.67, 2.12, 33.95], [-1.18, -2.97, 33.72], [-5.8, 4.37, 32.77], [-2.27, -0.86, 32.46], [-5.9, 1.89, 31.54], [-2.42, -3.35, 31.27], [-0.89, -0.6, 30.25], [-7.46, -5.65, 30.1], [-1.06, -2.98, 29.31], [-4.56, 1.02, 28.73], [-2.1, -0.81, 27.86], [-5.63, 3.24, 27.79], [-1.05, -3.03, 26.98]], "relaxed_positions_A": [[-6.05, -2.95, 7.28], [-4.54, -2.35, 8.26], [-6.05, -1.28, 9.11], [-4.54, -3.63, 9.72], [-6.05, -4.58, 10.6], [-4.54, -0.93, 11.49], [-6.05, -3.21, 12.01], [-4.54, -2.29, 12.91], [-6.05, -1.39, 13.82], [-4.54, -3.68, 14.3], [-6.05, -4.59, 15.2], [-4.54, -0.9, 16.11], [-6.05, -3.2, 16.59], [-4.54, -2.29, 17.5], [-6.05, -1.39, 18.4], [-4.54, -3.68, 18.89], [-6.05, -4.59, 19.79], [-4.54, -0.93, 20.68], [-6.05, -3.24, 21.24], [-4.54, -2.27, 22.11], [-6.07, -1.31, 22.94], [-4.53, -3.53, 23.63], [-6.06, -4.62, 24.42], [-4.54, -0.81, 25.26], [-6.05, 1.64, 7.28], [-4.54, 2.24, 8.26], [-6.05, 3.31, 9.11], [-4.54, 0.95, 9.72], [-6.05, 0.0, 10.6], [-7.57, -5.51, 11.49], [-6.05, 1.37, 12.01], [-4.54, 2.29, 12.91], [-6.05, 3.2, 13.82], [-4.54, 0.9, 14.3], [-6.05, 0.0, 15.2], [-7.57, -5.49, 16.11], [-6.05, 1.39, 16.59], [-4.54, 2.29, 17.5], [-6.05, 3.2, 18.4], [-4.54, 0.9, 18.89], [-6.05, 0.0, 19.79], [-7.57, -5.52, 20.67], [-6.05, 1.35, 21.23], [-4.54, 2.31, 22.1], [-6.07, 3.27, 22.92], [-4.55, 1.05, 23.62], [-6.06, -0.04, 24.42], [-7.58, -5.44, 25.25], [-3.03, -2.95, 7.28], [-1.51, -2.35, 8.26], [-3.03, -1.28, 9.11], [-1.51, -3.63, 9.72], [-3.03, -4.58, 10.6], [-1.51, -0.93, 11.49], [-3.03, -3.21, 12.01], [-1.51, -2.29, 12.91], [-3.03, -1.39, 13.82], [-1.51, -3.68, 14.3], [-3.03, -4.59, 15.2], [-1.51, -0.9, 16.11], [-3.03, -3.2, 16.59], [-1.51, -2.29, 17.5], [-3.03, -1.39, 18.4], [-1.51, -3.68, 18.89], [-3.03, -4.59, 19.79], [-1.51, -0.94, 20.67], [-3.03, -3.24, 21.24], [-1.52, -2.29, 22.09], [-3.02, -1.3, 22.93], [-1.52, -3.56, 23.61], [-3.02, -4.64, 24.38], [-1.54, -0.84, 25.28], [-3.03, 1.64, 7.28], [-4.54, -6.94, 8.26], [-6.05, -5.86, 9.11], [-1.51, 0.95, 9.72], [-3.03, 0.0, 10.6], [-4.54, -5.51, 11.49], [-3.03, 1.37, 12.01], [-4.54, -6.88, 12.91], [-6.05, -5.97, 13.82], [-1.51, 0.9, 14.3], [-3.03, 0.0, 15.2], [-4.54, -5.49, 16.11], [-3.03, 1.39, 16.59], [-4.54, -6.88, 17.5], [-6.05, -5.97, 18.4], [-1.51, 0.9, 18.89], [-3.03, 0.0, 19.79], [-4.54, -5.52, 20.67], [-3.03, 1.35, 21.24], [-4.54, -6.86, 22.11], [-6.06, -5.88, 22.92], [-1.5, 1.04, 23.61], [-3.03, -0.02, 24.39], [-4.52, -5.44, 25.2], [-3.03, -7.53, 7.28], [-7.57, -2.35, 8.26], [-3.03, -5.86, 9.11], [-7.57, -3.63, 9.72], [-3.03, -9.17, 10.6], [-7.57, -0.93, 11.49], [-3.03, -7.8, 12.01], [-7.57, -2.29, 12.91], [-3.03, -5.97, 13.82], [-7.57, -3.68, 14.3], [0.0, 0.0, 15.2], [-7.57, -0.9, 16.11], [-3.03, -7.78, 16.59], [-7.57, -2.29, 17.5], [-3.03, -5.97, 18.4], [-7.57, -3.68, 18.89], [0.0, 0.0, 19.79], [-7.56, -0.94, 20.67], [-3.03, -7.82, 21.23], [-7.56, -2.29, 22.09], [-3.01, -5.89, 22.91], [-7.58, -3.55, 23.62], [-6.06, 4.52, 24.4], [-7.57, -0.81, 25.34], [-4.65, 2.13, 41.02], [-1.23, 0.43, 40.41], [-2.69, -4.68, 40.1], [-5.29, -6.5, 39.27], [-2.75, -7.14, 38.68], [-2.34, 0.2, 37.94], [-3.89, -4.9, 37.71], [-3.39, 2.47, 36.72], [-3.94, -7.37, 36.42], [-2.53, -4.61, 35.5], [-5.05, -5.25, 35.19], [-2.61, -7.09, 34.25], [-2.15, 1.58, 34.02], [-3.75, -4.84, 33.07], [-6.27, -5.48, 32.76], [-3.87, -7.32, 31.81], [-3.4, 1.21, 31.55], [-4.91, -5.2, 30.55], [-2.46, -5.71, 30.31], [-5.11, -7.59, 29.56], [-8.63, -3.57, 28.98], [-6.14, -5.41, 28.19], [-3.61, -5.95, 27.92], [-2.22, 1.55, 27.24], [-2.64, -7.05, 41.02], [-5.27, -4.16, 40.41], [-3.7, -0.1, 40.1], [-6.3, -1.92, 39.27], [-3.76, -2.55, 38.68], [-6.37, -4.38, 37.94], [-4.9, -0.31, 37.71], [-7.43, -2.11, 36.72], [-4.95, -2.79, 36.42], [-3.54, -0.02, 35.5], [-6.06, -0.66, 35.19], [-3.62, -2.5, 34.25], [-6.19, -3.0, 34.02], [-4.75, -0.25, 33.07], [-7.28, -0.9, 32.76], [-4.89, -2.72, 31.8], [-7.44, -3.37, 31.56], [-5.95, -0.62, 30.52], [-3.48, -1.12, 30.29], [-6.13, -3.02, 29.55], [-3.59, -3.58, 28.96], [-7.19, -0.86, 28.08], [-4.56, -1.31, 27.83], [-6.08, -3.06, 27.22], [-3.64, -2.46, 41.02], [-6.28, 0.43, 40.41], [-7.74, -4.68, 40.1], [-1.26, -1.92, 39.27], [-4.77, 2.04, 38.68], [-7.38, 0.2, 37.94], [-5.91, 4.27, 37.71], [-2.38, -2.11, 36.72], [-5.96, 1.8, 36.42], [-7.57, -4.61, 35.5], [-1.02, -0.66, 35.19], [-4.63, 2.09, 34.25], [-1.14, -3.0, 34.02], [-5.76, 4.33, 33.07], [-2.23, -0.9, 32.76], [-5.9, 1.86, 31.81], [-2.41, -3.37, 31.56], [-0.89, -0.63, 30.53], [-7.51, -5.72, 30.34], [-1.1, -3.02, 29.56], [-4.59, 1.01, 28.98], [-2.09, -0.83, 28.1], [-5.56, 3.27, 27.94], [-0.94, -3.04, 27.25]], "largest_force_eV_per_A": 0.067}, "notes_on_the_results": {"warnings": ["The joined cell has rearranged, moving an atom of Si in TiSi₂ by 1.4 Å, and another search could end elsewhere.", "Alone, the slab of TiSi₂ has rearranged, moving an atom of Si by 1.4 Å, much as in the joined cell. Its bare levels are that slab's, and the work is measured against it."]}, "run_times": ["structure search with the learned potential PET-MAD and D3 (192 atoms): 456 s on 16 vCPUs (AMD EPYC).", "r²SCAN+rVV10 potentials and edges of a bulk crystal in our DFT code (6 atoms): 3 s on 16 vCPUs (AMD EPYC).", "HSE06 band edges of a bulk crystal in our DFT code (6 atoms): 5 s on 16 vCPUs (Intel Xeon).", "r²SCAN+rVV10 relaxation of a slab in our DFT code, 3 runs (72 to 192 atoms): 95 to 1,775 s each on 16 vCPUs (Intel Xeon).", "r²SCAN+rVV10 single point of a slab in our DFT code (192 atoms): 437 s on 60 vCPUs (Intel Xeon).", "r²SCAN+rVV10 single point of a slab in our DFT code, 2 runs (72 to 120 atoms): 92 to 381 s each on 16 vCPUs (Intel Xeon)."]}